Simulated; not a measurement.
{"series": "Wet etching by HF₂⁻, with 3 further water molecules: MH₃–M′H₃", "what_changes": "the elements M and M′", "about": "These values are gathered from the members' own records, and the series may have further members that aren't given here. A pair of members is compared in the methods that have both. The methods disagree on it if two put it in opposite orders, each by more than any stated margin, and it's otherwise too close to tell if one is within that margin. Signs are counted likewise. A percentage is null where the mean size is within the margin. Agreement between methods doesn't show that they're right.", "quantities": [{"quantity": "the free-energy barrier at 25 °C, in kJ/mol, as the largest rise from the separate reactants, their complex or an intermediate", "methods_and_checks": ["Each cluster is a free molecule, whose name gives the bond that breaks after a dash, or as atoms 1 and 2 of its SMILES, and one step's rate isn't a film's etch rate. The functionals' values are def2-TZVPD single points by PySCF 2.15.1, in SMD water unless another continuum is named, on B3LYP-D4's structures, which a learned potential proposed, and with B3LYP-D4's vibrations. Any CCSD(T) is Psi4 1.11's DLPNO, with MP2's correction to the basis limit and ωB97M-V's solvation. The separate reactants are the cluster alone, and the etchant with its waters, each at 1 mol/L but for water, which is pure. Every method's barrier is along the path whose top is the lowest found by ωB97M-V, though it may start from a minimum beside that path, and every method's highest free energy is on that same path, which needn't be the lowest by the other methods. These calculations missed their check against measurements. ωB97M-V's barriers are 13 kJ/mol (17%) off on average for molecules in water, and order 49 of 53 clearly different pairs rightly, but its differences are about as far off as the measured ones are large. Against films' etch rates it's 27 kJ/mol (30%) off for Si, Ge and their compounds, and 44 (54%) too low for metals' oxides. It orders only 24 of 35 clear pairs of films rightly, and wrongly makes nitride faster than silica in dilute HF, and Ge slower than Si in H₂O₂."], "members": [{"member": "SiH₃–SiH₃", "note": "Associative.", "ωB97M-V": 98.6, "PBE0-D3(BJ)": 106.8, "r²SCAN-D4": 99.5, "LC-ωPBE-D3(BJ)": 122.9, "CCSD(T)": 115.2, "ωB97M-V in C-PCM": 97.6}, {"member": "SiH₃–GeH₃", "note": "Associative.", "ωB97M-V": 89.3, "PBE0-D3(BJ)": 91.0, "r²SCAN-D4": 79.7, "LC-ωPBE-D3(BJ)": 103.7, "CCSD(T)": 98.9, "ωB97M-V in C-PCM": 87.0}, {"member": "GeH₃–SiH₃", "note": "Direct.", "ωB97M-V": 171.7, "PBE0-D3(BJ)": 170.7, "r²SCAN-D4": 165.9, "LC-ωPBE-D3(BJ)": 185.6, "CCSD(T)": 188.5, "ωB97M-V in C-PCM": 170.9}, {"member": "GeH₃–GeH₃", "note": "Direct. Its record lists a doubt.", "ωB97M-V": 154.9, "PBE0-D3(BJ)": 157.5, "r²SCAN-D4": 154.8, "LC-ωPBE-D3(BJ)": 175.9, "ωB97M-V in C-PCM": 150.9}, {"member": "SiH₃–SnH₃", "note": "Associative.", "ωB97M-V": 69.6, "PBE0-D3(BJ)": 67.1, "r²SCAN-D4": 61.7, "LC-ωPBE-D3(BJ)": 82.6, "CCSD(T)": 77.7, "ωB97M-V in C-PCM": 57.5}, {"member": "GeH₃–SnH₃", "note": "Direct.", "ωB97M-V": 133.6, "PBE0-D3(BJ)": 137.8, "r²SCAN-D4": 123.4, "LC-ωPBE-D3(BJ)": 151.5, "ωB97M-V in C-PCM": 129.2}], "agreement": {"margin": 4.0, "all methods": {"on_each_member's_sign": {"agree": 6, "disagree": 0}, "on_each_pair's_order": {"agree": 15, "disagree": 0}}, "PBE0-D3(BJ) against ωB97M-V": {"on_each_member's_sign": {"agree": 6, "disagree": 0}, "on_each_pair's_order": {"agree": 15, "disagree": 0}, "mean_difference": 2.2, "mean_absolute_difference_as_percent_of_the_mean_size": 2.8, "mean_absolute_difference_in_changes_between_members_as_percent_of_their_mean_size": 9.4}, "r²SCAN-D4 against ωB97M-V": {"on_each_member's_sign": {"agree": 6, "disagree": 0}, "on_each_pair's_order": {"agree": 15, "disagree": 0}, "mean_difference": -5.45, "mean_absolute_difference_as_percent_of_the_mean_size": 4.8, "mean_absolute_difference_in_changes_between_members_as_percent_of_their_mean_size": 11.6}, "LC-ωPBE-D3(BJ) against ωB97M-V": {"on_each_member's_sign": {"agree": 6, "disagree": 0}, "on_each_pair's_order": {"agree": 15, "disagree": 0}, "mean_difference": 17.4, "mean_absolute_difference_as_percent_of_the_mean_size": 14.6, "mean_absolute_difference_in_changes_between_members_as_percent_of_their_mean_size": 11.0}, "ωB97M-V in C-PCM against ωB97M-V": {"on_each_member's_sign": {"agree": 6, "disagree": 0}, "on_each_pair's_order": {"agree": 15, "disagree": 0}, "mean_difference": -4.1, "mean_absolute_difference_as_percent_of_the_mean_size": 3.4, "mean_absolute_difference_in_changes_between_members_as_percent_of_their_mean_size": 9.2}, "CCSD(T) against ωB97M-V": {"on_each_member's_sign": {"agree": 4, "disagree": 0}, "on_each_pair's_order": {"agree": 6, "disagree": 0}, "mean_difference": 12.8, "mean_absolute_difference_as_percent_of_the_mean_size": 11.9, "mean_absolute_difference_in_changes_between_members_as_percent_of_their_mean_size": 10.5}}}, {"quantity": "the path's highest free energy above the separate reactants at 25 °C, in kJ/mol", "methods_and_checks": ["Each cluster is a free molecule, whose name gives the bond that breaks after a dash, or as atoms 1 and 2 of its SMILES, and one step's rate isn't a film's etch rate. The functionals' values are def2-TZVPD single points by PySCF 2.15.1, in SMD water unless another continuum is named, on B3LYP-D4's structures, which a learned potential proposed, and with B3LYP-D4's vibrations. Any CCSD(T) is Psi4 1.11's DLPNO, with MP2's correction to the basis limit and ωB97M-V's solvation. The separate reactants are the cluster alone, and the etchant with its waters, each at 1 mol/L but for water, which is pure. Every method's barrier is along the path whose top is the lowest found by ωB97M-V, though it may start from a minimum beside that path, and every method's highest free energy is on that same path, which needn't be the lowest by the other methods. These calculations missed their check against measurements. ωB97M-V's barriers are 13 kJ/mol (17%) off on average for molecules in water, and order 49 of 53 clearly different pairs rightly, but its differences are about as far off as the measured ones are large. Against films' etch rates it's 27 kJ/mol (30%) off for Si, Ge and their compounds, and 44 (54%) too low for metals' oxides. It orders only 24 of 35 clear pairs of films rightly, and wrongly makes nitride faster than silica in dilute HF, and Ge slower than Si in H₂O₂."], "members": [{"member": "SiH₃–SiH₃", "ωB97M-V": 98.6, "PBE0-D3(BJ)": 106.8, "r²SCAN-D4": 99.5, "LC-ωPBE-D3(BJ)": 122.9, "CCSD(T)": 115.2, "ωB97M-V in C-PCM": 97.6}, {"member": "SiH₃–GeH₃", "ωB97M-V": 89.3, "PBE0-D3(BJ)": 91.0, "r²SCAN-D4": 79.7, "LC-ωPBE-D3(BJ)": 103.7, "CCSD(T)": 98.9, "ωB97M-V in C-PCM": 87.0}, {"member": "GeH₃–SiH₃", "ωB97M-V": 171.7, "PBE0-D3(BJ)": 170.7, "r²SCAN-D4": 165.9, "LC-ωPBE-D3(BJ)": 185.6, "CCSD(T)": 188.5, "ωB97M-V in C-PCM": 170.9}, {"member": "GeH₃–GeH₃", "ωB97M-V": 154.9, "PBE0-D3(BJ)": 157.5, "r²SCAN-D4": 154.8, "LC-ωPBE-D3(BJ)": 175.9, "ωB97M-V in C-PCM": 150.9}, {"member": "SiH₃–SnH₃", "ωB97M-V": 69.6, "PBE0-D3(BJ)": 67.1, "r²SCAN-D4": 61.7, "LC-ωPBE-D3(BJ)": 82.6, "CCSD(T)": 77.7, "ωB97M-V in C-PCM": 57.5}, {"member": "GeH₃–SnH₃", "ωB97M-V": 133.6, "PBE0-D3(BJ)": 137.8, "r²SCAN-D4": 123.4, "LC-ωPBE-D3(BJ)": 151.5, "ωB97M-V in C-PCM": 129.2}], "agreement": {"margin": 4.0, "all methods": {"on_each_member's_sign": {"agree": 6, "disagree": 0}, "on_each_pair's_order": {"agree": 15, "disagree": 0}}, "PBE0-D3(BJ) against ωB97M-V": {"on_each_member's_sign": {"agree": 6, "disagree": 0}, "on_each_pair's_order": {"agree": 15, "disagree": 0}, "mean_difference": 2.2, "mean_absolute_difference_as_percent_of_the_mean_size": 2.8, "mean_absolute_difference_in_changes_between_members_as_percent_of_their_mean_size": 9.4}, "r²SCAN-D4 against ωB97M-V": {"on_each_member's_sign": {"agree": 6, "disagree": 0}, "on_each_pair's_order": {"agree": 15, "disagree": 0}, "mean_difference": -5.45, "mean_absolute_difference_as_percent_of_the_mean_size": 4.8, "mean_absolute_difference_in_changes_between_members_as_percent_of_their_mean_size": 11.6}, "LC-ωPBE-D3(BJ) against ωB97M-V": {"on_each_member's_sign": {"agree": 6, "disagree": 0}, "on_each_pair's_order": {"agree": 15, "disagree": 0}, "mean_difference": 17.4, "mean_absolute_difference_as_percent_of_the_mean_size": 14.6, "mean_absolute_difference_in_changes_between_members_as_percent_of_their_mean_size": 11.0}, "ωB97M-V in C-PCM against ωB97M-V": {"on_each_member's_sign": {"agree": 6, "disagree": 0}, "on_each_pair's_order": {"agree": 15, "disagree": 0}, "mean_difference": -4.1, "mean_absolute_difference_as_percent_of_the_mean_size": 3.4, "mean_absolute_difference_in_changes_between_members_as_percent_of_their_mean_size": 9.2}, "CCSD(T) against ωB97M-V": {"on_each_member's_sign": {"agree": 4, "disagree": 0}, "on_each_pair's_order": {"agree": 6, "disagree": 0}, "mean_difference": 12.8, "mean_absolute_difference_as_percent_of_the_mean_size": 11.9, "mean_absolute_difference_in_changes_between_members_as_percent_of_their_mean_size": 10.5}}}]}